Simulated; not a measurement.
{"reaction": "Pt(MeCp)(CH3)3 + Al(CH3)3 → Pt(CH3)4 + Al(MeCp)(CH3)2", "what": "Exchange of ligands in the gas: MeCp on Pt changes places with CH3 on the Al of Al(CH3)3.", "abbreviations": {"MeCp": "methylcyclopentadienyl, C6H7"}, "about": "One reaction of two uncharged molecules in the gas. The first is a precursor for atomic layer or chemical vapour deposition, a fragment of one or the product of its earlier exchanges, and the other a co-reactant, etchant, by-product or radical that it may meet. Such reactions run where doses overlap, and are only analogues of those on a surface. The reaction was listed by rule, so the same pair may react faster in another way, and its molecules may never have been made. Each is taken as a monomer, though some, such as BH3 and many of Al's, dimerise. Formulas show which atoms are joined, and no multiple bonds.", "method": {"program": "PySCF 2.15.1, in Gaussian basis sets with density fitting. Elements beyond Kr have scalar-relativistic core potentials, and lighter ones no relativity.", "search": "The learned potential OrbMol-v2 searched each molecule's shapes, conformers and spins. It sought the path from random guesses with the bonds half made, and by drawing the free molecules together, and followed each saddle down on both sides. Isomers of one complex are taken to interconvert freely.", "structures": "The lowest few forms of each molecule and the lowest path's saddles were relaxed in ωB97X-D3(BJ), in def2-TZVP with def2-SVP on C and H. So were that path's intermediates, and the reactants' complex and the deepest one where the potential binds them by over 34 kJ/mol, in one whole spin. That functional also gave the harmonic vibrations (by finite differences), the dipoles, the Mayer bond orders and the Hirshfeld charges, whose free atoms are spherical, spin-restricted Hartree–Fock ones.", "energies": "Single points on those structures in def2-TZVPD, with no counterpoise correction. ωB97M-V is the main method, and each molecule has the spin that is lowest in it. Open shells are unrestricted, and so is a singlet saddle, pair's complex or molecule with a partly filled d shell, where ωB97X-D3(BJ) finds that lower. Those states were tested for stability only in that functional, from which the others start. The d⁰ molecules of Cr, Ru and Os were tested too, unless a doubt says otherwise, but are taken as open shells only where all four functionals prefer that by 8 kJ/mol or more, since exact exchange favours it. Other singlet molecules are restricted and untested. r²SCAN has no exact exchange, and usually puts barriers too low. Spin–orbit coupling is left out, but for the levels of free O, OH and halogen atoms, which are from separate first-order PBE0 runs in our DFT code.", "thermal_terms": "Ideal gases at 1 bar, of rigid rotors with unscaled harmonic vibrations, each in one conformer. The entropy of modes under about 100 cm⁻¹ is damped by Grimme's formula. All the methods share these terms.", "rates": "Transition-state theory from the free reactants over each saddle, with Eckart's tunnelling. That is in series with their meeting, as hard spheres 5 Å across, and with the products' parting, by detailed balance with such a meeting (or for a single product, with its falling apart at kT/h). They're forward rates, in the limit of high pressure, with any complex in a steady state. An error of 10 kJ/mol changes one eightfold at 300 °C. The shared entropies' error can be tenfold too, and isn't in the spread."}, "known_errors": ["Against measurements on small molecules, ωB97M-V missed three of our five marks. Its reaction enthalpies are off by 7 kJ/mol on average (8%) in 27 cases with no transition metal, which passed, and by 20 (24%) in 14 with one, which missed. Its 16 rates of abstraction are off threefold on average, which passed. Its 12 other rates are off twentyfold, and their changes between like cases by 106%, which missed. The worst are its only two of transition metals: Ti(NMe2)4 with NH3 is ten million times too slow, for no known reason, and Fe(CO)4 with H2, which changes spin, 20,000 times too fast. Its 20 activation energies are off by 7 kJ/mol (42%), which missed. In that order CCSD(T), which lacks that Ti case, is off by 6%, 16%, elevenfold, eightfold and 21%. Four more cases have no calculated rate. Nearly all the rates are of silanes and germanes, and none is of Mo, W, Ru, Rh or Ir, nor of an exchange between centres, a silylation, an addition to an oxo or a transfer of O.", "DFT refines only the potential's lowest saddle for a stage, unless that fails. "], "molecules": {"Pt(MeCp)(CH3)3": {"spin": "singlet", "reacting_bonds": ["Pt–C 2.31 Å, order 0.29; summed over that group's 5 donor atoms, 1.36"], "charges_e": ["Pt +0.49"], "dipole_D": 1.75, "symmetry_number": 1}, "Al(CH3)3": {"spin": "singlet", "reacting_bonds": ["Al–C 1.96 Å, order 1.05"], "dipole_D": 0.01, "symmetry_number": 6}, "Pt(CH3)4": {"spin": "singlet", "reacting_bonds": ["Pt–C 2.10 Å, order 0.80"], "charges_e": ["Pt +0.54"], "dipole_D": 0.42, "symmetry_number": 2}, "Al(MeCp)(CH3)2": {"spin": "singlet", "reacting_bonds": ["Al–C 2.25 Å, order 0.43; summed over that group's 5 donor atoms, 1.84"], "charges_e": ["Al +0.49"], "dipole_D": 1.22, "symmetry_number": 1}}, "reaction_enthalpy_at_298_K_kJ_mol": {"ωB97M-V": 132.3, "PW6B95-D3(BJ)": 122.6, "PBE0-D3(BJ)": 123.4, "r²SCAN-D4": 118.1, "range": "14.2 kJ/mol, 11% of their mean size", "signs": "agree"}, "of_which_zero_point_kJ_mol": -1.9, "reaction_entropy_at_298_K_J_mol_K": 11.3, "ωB97M-V_reaction_free_energy_at_1_bar_kJ_mol": {"100 °C": 127.7, "200 °C": 125.8, "300 °C": 123.8, "400 °C": 121.7}, "run_times": ["search over shapes, conformers and spins, with the learned potential OrbMol-v2 (26 atoms): 144 s on 16 vCPUs (AMD EPYC).", "ωB97X-D3(BJ) relaxations and vibrations, and single points in four functionals, in PySCF, 3 runs (17 to 26 atoms): 467 to 2,424 s each on 8 vCPUs (AMD EPYC, Intel Xeon).", "search over shapes, conformers and spins, with the learned potential OrbMol-v2, 3 runs (13 to 22 atoms): 26 to 129 s each on 4 vCPUs (AMD EPYC, Intel Xeon).", "ωB97X-D3(BJ) relaxations and vibrations, and single points in four functionals, in PySCF (13 atoms): 320 s on 4 vCPUs (AMD EPYC).", "search for a reaction's path, with the learned potential OrbMol-v2, 2 runs (39 atoms): 2,553 to 2,671 s each on 16 vCPUs (AMD EPYC, Intel Xeon).", "ωB97X-D3(BJ) saddle search and vibrations, and single points in four functionals, in PySCF, 3 runs (39 atoms): 6,816 to 13,087 s each on 16 vCPUs (AMD EPYC).", "ωB97X-D3(BJ) single points along a path, and a saddle search from its top, in PySCF (39 atoms): 34,823 s on 16 vCPUs (AMD EPYC).", "ωB97X-D3(BJ) relaxation of a complex, its vibrations, and single points in four functionals, in PySCF, 2 runs (39 atoms): 9,259 to 9,501 s each on 16 vCPUs (AMD EPYC)."]}